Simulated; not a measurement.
{"material": "Fm-3m SrO(100) on Cmcm Gd₃NbO₇(010)", "family": "junctions of semiconductors and insulators", "design": {"substrate": "Gd3NbO7", "film": "SrO", "fit": 1}, "method": "One abrupt interface between two stoichiometric slabs in vacuum, at 0 K, with the film strained to the substrate. Indices are on the axes of each space group's standard setting. Each crystal was relaxed beforehand in r²SCAN+rVV10 in VASP. The learned potential PET-MAD ranked its faces and endings, and with D3 chose the arrangement, and but for magnetic metals and some other magnets set the film's thinning and inner displacements and each slab's far face, which DFT holds as they are. r²SCAN+rVV10 in our DFT code (PAW, 480 eV, dipole correction) relaxed up to 6 Å on each side of the interface, and the same atoms of each slab alone, for up to three pairs of endings. The values are those of the pair with the highest work of separation less the cost of its two cuts, which is the potential's less what the bare slabs gain in DFT. Band edges are those of the unstrained bulk crystals in HSE06, plus any spin–orbit shift from r²SCAN in VASP, lined up by the atoms' potentials in each slab's middle, and followed to the interface along any field there.", "check_against_measurements": {"summary": "The valence offsets were compared with published measurements on 103 pairs, whatever face was measured, and the conduction offsets on 40, many of them derived from measured gaps. They were 0.91 and 0.93 eV off (root mean square). Half of the valence offsets were within 0.38 eV, but 19 missed by over 1 eV, and the worst by 3.9 eV. Sorted afterwards, those with a face that is said to be made neutral by a partly filled plane, or with a warning of a field, did no better than predicting no change, and those with a gap of over 6 eV were about 1.2 eV off. The work and the dipole are unchecked. About a fifth of the library was added after this comparison: most of its magnets, ordered alloys and semimetals, every crystal of over 24 atoms, and those with Pr, Nd or a noble gas.", "properties": {"valence offset": {"bar": "missed, with a mean error in a change of 0.92 eV, against a bar of 0.35 and 1.76 for predicting no change", "least_change_taken_as_resolved": "0.95 eV"}, "conduction offset": {"bar": "missed, with a mean error in a change of 0.70 eV, against a bar of 0.35 and 1.42 for predicting no change", "least_change_taken_as_resolved": "0.95 eV"}}}, "known_limit": "Where our DFT code holds a lanthanide's 4f shell in the core, it uses pslibrary's PAW files with an added f projector. That projector was set by agreement with VASP, so a repeat in VASP isn't wholly independent. Our DFT code often warns that a k-mesh, which is shifted off Γ, lacks the crystal's symmetry. For 107 bulk crystals with that warning, the HSE06 gaps were within 0.1 eV of VASP's. Its effect on the slabs is untested.", "warnings": ["The 4f electrons of Gd are held in the core, as for a trivalent atom, by pslibrary's PAW files with an added f projector that was set by agreement with VASP.", "Nothing tests how far the two crystals would react in time, or whether this interface could be grown. Other faces, endings or oxygen contents can give very different values."], "caution": "Some of these results are doubtful; see the notes after them.", "substrate": {"formula": "Gd3NbO7", "space_group": "Cmcm", "lattice_lengths_A": [7.429, 10.543, 7.512], "face": "(010)", "cells_in_the_ending": 1, "outer_planes_before_relaxing": "O, Gd₂ at 1.4 Å, O₅ at 2.5 Å (the cut goes through a plane of O₆, and leaves it partly filled, with O)", "on_the_relaxed_bare_face": "each element's outermost atom lies at a depth of 0.0 Å for O, 1.3 Å for Gd and 3.6 Å for Nb", "hse06_gap_eV": 4.26, "r2scan_rvv10_gap_without_spin_orbit_coupling_eV": 3.24, "spin_orbit_coupling_included": true, "bare_ionisation_energy_eV": 6.92, "bare_electron_affinity_eV": 2.66}, "film": {"formula": "SrO", "space_group": "Fm-3m", "lattice_lengths_A": [5.149, 5.149, 5.149], "face": "(100)", "cells_in_the_ending": 1, "outer_planes_before_relaxing": "SrO, SrO at 2.6 Å", "on_the_relaxed_bare_face": "each element's outermost atom lies at a depth of 0.0 Å for Sr and 0.1 Å for O", "note": "The lattice lengths are the unstrained crystal's, and the bare levels the strained film's.", "hse06_gap_eV": 4.77, "r2scan_rvv10_gap_without_spin_orbit_coupling_eV": 3.75, "spin_orbit_coupling_included": true, "bare_ionisation_energy_eV": 5.04, "bare_electron_affinity_eV": 0.26}, "fit": "4 cells of SrO(100) on 1 of Gd₃NbO₇(010), with [01-1] along [100], in 55.8 Å² and 144 atoms; the film is strained by +3.2% and +2.0% in the plane and −1.1% along its normal", "values": {"valence_offset_eV": 0.17, "conduction_offset_eV": 0.68, "work_of_separation_J_per_m2": 0.86, "shortest_distance_across_A": 2.27, "interface_dipole_eV": -1.71, "alignment": "staggered (type II), with the lower conduction edge in Gd₃NbO₇ and the higher valence edge in SrO"}, "standard_errors": {}, "definitions": {"valence_offset_eV": "The film's valence edge less the substrate's.", "conduction_offset_eV": "The film's conduction edge less the substrate's.", "work_of_separation_J_per_m2": "The energy to part the interface into two relaxed slabs, with the film still strained.", "shortest_distance_across_A": "The shortest distance between an atom of the substrate and one of the film.", "interface_dipole_eV": "How far joining raises the film's levels against the substrate's, from where a common vacuum level puts them."}, "search": ["the learned potential PET-MAD, with D3's dispersion, relaxed 32 placings, and has a work of separation of 1.01 J/m² for this one", "Gd₃NbO₇ ends, before relaxing and in one cell of its face, in O, Gd₂ at 1.4 Å, O₅ at 2.5 Å (the cut goes through a plane of O₆, and leaves it partly filled, with O)", "SrO ends, before relaxing and in one cell of its face, in SrO, SrO at 2.6 Å", "the potential has no spin, and was given Y in place of Gd"], "other_endings": [], "bonding": "shortest distance across 2.27 Å (O–Gd, the film's atom first); contacts within 1.17 times their covalent radii and 0.7 Å of both atoms' shortest: O–Gd 3.6 per nm² at 2.27 Å, Sr–O 3.6 per nm² at 2.37–2.38 Å", "structure": {"cell_A": [[7.429, 0.0, 0.0], [0.0, 7.512, 0.0], [0.0, 0.0, 53.76]], "symbols": "O Gd Gd O O O O O O Gd Gd Nb Nb O O O O O O O Gd Gd Gd Gd O O O O O O O Gd Gd Nb Nb O O O O O O O Gd Gd Gd Gd O O O O O O O Gd Gd Nb Nb O O O O O O O Gd Gd Gd Gd O O O O O O O Gd Gd Nb Nb O O O O O O Gd Gd O Sr O Sr O Sr O Sr O Sr O Sr O Sr O Sr O Sr O Sr O Sr O Sr O Sr O Sr O Sr O Sr O Sr O Sr O Sr O Sr O Sr O Sr O Sr O Sr O Sr O Sr O Sr O Sr O", "substrate_atoms": 88, "positions_from_the_learned_potential_A": [[7.34, 5.63, 7.45], [5.76, 5.65, 8.78], [1.55, 5.61, 8.71], [3.64, 5.62, 9.48], [5.79, 0.14, 9.81], [5.8, 3.64, 9.76], [1.54, 0.11, 9.71], [1.53, 3.6, 9.73], [7.4, 5.63, 10.35], [3.73, 3.89, 11.02], [3.46, 7.41, 10.98], [7.41, 3.69, 10.89], [7.36, 0.06, 10.9], [7.43, 1.88, 11.67], [1.55, 7.33, 12.26], [1.43, 4.0, 12.3], [6.2, 7.24, 12.41], [5.97, 3.97, 12.32], [3.72, 1.88, 12.08], [3.73, 5.66, 12.33], [1.72, 1.89, 13.37], [5.71, 1.87, 13.37], [1.94, 5.66, 13.72], [5.48, 5.61, 13.75], [0.0, 1.88, 14.74], [0.0, 5.63, 14.81], [2.26, 0.24, 14.87], [2.26, 3.52, 14.87], [5.17, 0.24, 14.87], [5.17, 3.52, 14.87], [3.71, 5.63, 15.48], [0.0, 3.76, 16.18], [0.0, 0.0, 16.18], [3.71, 3.76, 16.18], [3.71, 0.0, 16.18], [3.71, 1.88, 16.88], [5.17, 7.27, 17.48], [5.17, 3.99, 17.48], [2.26, 7.27, 17.48], [2.26, 3.99, 17.48], [0.0, 1.88, 17.54], [0.0, 5.63, 17.61], [5.44, 1.88, 18.62], [1.99, 1.88, 18.62], [5.7, 5.63, 19.0], [1.72, 5.63, 19.0], [3.71, 1.88, 20.02], [3.71, 5.63, 20.08], [5.97, 0.24, 20.14], [5.97, 3.52, 20.14], [1.46, 0.24, 20.14], [1.46, 3.52, 20.14], [0.0, 5.63, 20.75], [3.71, 3.76, 21.45], [3.71, 0.0, 21.45], [0.0, 3.76, 21.45], [0.0, 0.0, 21.45], [0.0, 1.88, 22.15], [1.46, 7.27, 22.75], [1.46, 3.99, 22.75], [5.97, 7.27, 22.75], [5.97, 3.99, 22.75], [3.71, 1.88, 22.81], [3.71, 5.63, 22.88], [1.77, 1.88, 23.81], [5.62, 1.88, 23.92], [2.01, 5.63, 24.22], [5.43, 5.63, 24.28], [0.01, 1.88, 25.1], [0.01, 5.63, 25.45], [2.19, 0.21, 25.32], [2.19, 3.54, 25.32], [5.22, 0.2, 25.48], [5.22, 3.56, 25.47], [3.67, 5.63, 25.95], [0.18, 3.62, 26.41], [0.19, 0.13, 26.41], [3.68, 3.83, 26.81], [3.68, 7.44, 26.81], [3.68, 1.88, 27.1], [4.89, 7.27, 28.23], [4.91, 4.0, 28.22], [2.01, 7.37, 27.91], [2.02, 3.91, 27.91], [7.32, 1.88, 27.81], [5.38, 1.88, 28.87], [1.84, 1.88, 28.9], [3.61, 1.89, 29.94], [3.67, 0.0, 46.31], [5.52, 5.63, 46.26], [5.53, 5.64, 43.8], [3.66, 7.51, 43.81], [3.67, 7.51, 41.26], [5.53, 5.63, 41.26], [5.53, 5.63, 38.71], [3.67, 7.51, 38.71], [3.67, 7.51, 36.16], [5.53, 5.63, 36.16], [5.51, 5.63, 33.69], [3.67, 0.04, 33.58], [3.69, 7.29, 31.0], [5.53, 5.63, 31.3], [7.38, 0.0, 46.31], [1.81, 5.63, 46.26], [1.81, 5.64, 43.8], [7.38, 7.51, 43.81], [7.38, 7.51, 41.26], [1.81, 5.63, 41.26], [1.81, 5.63, 38.71], [7.38, 7.51, 38.71], [7.38, 7.51, 36.16], [1.81, 5.63, 36.16], [1.83, 5.63, 33.67], [7.38, 7.5, 33.65], [7.37, 7.36, 31.17], [1.83, 5.63, 31.26], [3.67, 3.76, 46.31], [5.52, 1.87, 46.26], [5.53, 1.88, 43.8], [3.66, 3.76, 43.81], [3.67, 3.76, 41.26], [5.53, 1.88, 41.26], [5.53, 1.88, 38.71], [3.67, 3.76, 38.71], [3.67, 3.76, 36.16], [5.53, 1.88, 36.16], [5.53, 1.88, 33.54], [3.67, 3.72, 33.59], [3.69, 4.0, 31.0], [5.94, 1.87, 31.01], [7.38, 3.76, 46.31], [1.81, 1.87, 46.26], [1.81, 1.88, 43.8], [7.38, 3.76, 43.81], [7.38, 3.76, 41.26], [1.81, 1.88, 41.26], [1.81, 1.88, 38.71], [7.38, 3.76, 38.71], [7.38, 3.76, 36.16], [1.81, 1.88, 36.16], [1.8, 1.88, 33.54], [7.38, 3.77, 33.65], [7.37, 3.9, 31.18], [1.31, 1.87, 31.03]], "relaxed_positions_A": [[7.34, 5.63, 7.45], [5.76, 5.65, 8.78], [1.55, 5.61, 8.71], [3.64, 5.62, 9.48], [5.79, 0.14, 9.81], [5.8, 3.64, 9.76], [1.54, 0.11, 9.71], [1.53, 3.6, 9.73], [7.4, 5.63, 10.35], [3.73, 3.89, 11.02], [3.46, 7.41, 10.98], [7.41, 3.69, 10.89], [7.36, 0.06, 10.9], [7.43, 1.88, 11.67], [1.55, 7.33, 12.26], [1.43, 4.0, 12.3], [6.2, 7.24, 12.41], [5.97, 3.97, 12.32], [3.72, 1.88, 12.08], [3.73, 5.66, 12.33], [1.72, 1.89, 13.37], [5.71, 1.87, 13.37], [1.94, 5.66, 13.72], [5.48, 5.61, 13.75], [0.0, 1.88, 14.74], [0.0, 5.63, 14.81], [2.26, 0.24, 14.87], [2.26, 3.52, 14.87], [5.17, 0.24, 14.87], [5.17, 3.52, 14.87], [3.71, 5.63, 15.48], [0.0, 3.76, 16.18], [0.0, 0.0, 16.18], [3.71, 3.76, 16.18], [3.71, 0.0, 16.18], [3.71, 1.88, 16.88], [5.17, 7.27, 17.48], [5.17, 3.99, 17.48], [2.26, 7.27, 17.48], [2.26, 3.99, 17.48], [0.0, 1.88, 17.54], [0.0, 5.63, 17.61], [5.44, 1.88, 18.62], [1.99, 1.88, 18.62], [5.7, 5.63, 19.0], [1.72, 5.63, 19.0], [3.71, 1.88, 20.02], [3.71, 5.63, 20.08], [5.97, 0.24, 20.14], [5.97, 3.52, 20.14], [1.46, 0.24, 20.14], [1.46, 3.52, 20.14], [0.0, 5.63, 20.75], [3.71, 3.76, 21.45], [3.71, 0.0, 21.45], [0.0, 3.76, 21.45], [0.0, 0.0, 21.45], [0.0, 1.88, 22.15], [1.46, 7.27, 22.75], [1.46, 3.99, 22.75], [5.97, 7.27, 22.75], [5.97, 3.99, 22.75], [3.71, 1.88, 22.81], [3.71, 5.63, 22.88], [1.77, 1.88, 23.86], [5.64, 1.88, 23.92], [2.0, 5.63, 24.28], [5.42, 5.63, 24.32], [0.01, 1.88, 25.2], [-0.0, 5.63, 25.48], [2.19, 0.21, 25.4], [2.19, 3.54, 25.4], [5.18, 0.22, 25.48], [5.18, 3.54, 25.47], [3.68, 5.63, 26.03], [0.15, 3.64, 26.52], [0.15, 0.12, 26.52], [3.71, 3.81, 26.86], [3.71, 7.45, 26.86], [3.68, 1.88, 27.24], [5.05, 7.28, 28.18], [5.06, 3.99, 28.17], [2.08, 7.35, 27.99], [2.08, 3.92, 27.99], [7.37, 1.88, 27.93], [5.42, 1.88, 29.0], [1.9, 1.88, 29.01], [3.66, 1.88, 30.11], [3.68, 0.0, 46.52], [5.54, 5.63, 46.46], [5.54, 5.64, 44.01], [3.68, 7.51, 44.01], [3.69, 7.51, 41.46], [5.54, 5.63, 41.46], [5.54, 5.63, 38.91], [3.69, 7.51, 38.91], [3.69, 7.51, 36.37], [5.54, 5.63, 36.37], [5.54, 5.63, 33.89], [3.69, 0.04, 33.78], [3.7, 7.32, 31.26], [5.54, 5.63, 31.5], [7.4, 0.0, 46.52], [1.83, 5.63, 46.46], [1.83, 5.64, 44.01], [7.4, 7.51, 44.01], [7.4, 7.51, 41.46], [1.83, 5.63, 41.46], [1.83, 5.63, 38.91], [7.4, 7.51, 38.91], [7.4, 7.51, 36.37], [1.83, 5.63, 36.37], [1.84, 5.63, 33.89], [7.4, 7.5, 33.84], [7.39, 7.38, 31.38], [1.84, 5.64, 31.48], [3.68, 3.76, 46.52], [5.54, 1.87, 46.46], [5.54, 1.88, 44.01], [3.68, 3.76, 44.01], [3.69, 3.76, 41.46], [5.54, 1.88, 41.46], [5.54, 1.88, 38.91], [3.69, 3.76, 38.91], [3.69, 3.76, 36.37], [5.54, 1.88, 36.37], [5.55, 1.88, 33.76], [3.69, 3.72, 33.78], [3.7, 3.96, 31.26], [5.96, 1.88, 31.21], [7.4, 3.76, 46.52], [1.83, 1.87, 46.46], [1.83, 1.88, 44.01], [7.4, 3.76, 44.01], [7.4, 3.76, 41.46], [1.83, 1.88, 41.46], [1.83, 1.88, 38.91], [7.4, 3.76, 38.91], [7.4, 3.76, 36.37], [1.83, 1.88, 36.37], [1.82, 1.88, 33.76], [7.4, 3.77, 33.84], [7.39, 3.88, 31.38], [1.38, 1.88, 31.22]], "largest_force_eV_per_A": 0.014}, "notes_on_the_results": {"warnings": ["Gd₃NbO₇'s bare levels, and so the dipole, are those of its partly filled plane, and may be far from a real surface's. So may the line-up, where the crystals hardly bond."]}, "run_times": ["structure search with the learned potential PET-MAD and D3 (144 atoms): 391 s on 16 vCPUs (AMD EPYC).", "r²SCAN+rVV10 potentials and edges of a bulk crystal in our DFT code (22 atoms): 8 s on 16 vCPUs (AMD EPYC).", "HSE06 band edges of a bulk crystal in our DFT code (22 atoms): 48 s on 60 vCPUs (AMD EPYC).", "r²SCAN+rVV10 potentials and edges of a bulk crystal in our DFT code (2 atoms): 6 s on 16 vCPUs (Intel Xeon).", "HSE06 band edges of a bulk crystal in our DFT code (2 atoms): 6 s on 16 vCPUs (Intel Xeon).", "r²SCAN+rVV10 relaxation of a slab in our DFT code, 2 runs (88 to 144 atoms): 214 to 1,218 s each on 16 vCPUs (AMD EPYC, Intel Xeon).", "r²SCAN+rVV10 single point of a slab in our DFT code, 2 runs (88 to 144 atoms): 140 to 1,493 s each on 16 vCPUs (AMD EPYC, Intel Xeon).", "r²SCAN+rVV10 relaxation of a slab in our DFT code (56 atoms): 43 s on 16 vCPUs (Intel Xeon).", "r²SCAN+rVV10 single point of a slab in our DFT code (56 atoms): 36 s on 16 vCPUs (Intel Xeon)."]}